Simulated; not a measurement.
{"formula": "La3AuGeS7", "space_group": "P6_3", "property": "Raman spectrum", "method": {"name": "harmonic modes at Γ, from force constants, Born charges and Raman tensors by perturbation theory in r²SCAN, with Placzek's formula for a powder's areas at 532 nm and 300 K, off resonance", "program": "The DFT code, with our own scripts for the modes, their symmetries and their areas", "known_error": "In our tests on 40 insulators, half of 110 measured Raman lines were met within 1.4%, and nine in ten within 7%; the line of largest area was the one that is measured strongest in 8 of 10 crystals (whose spectra we took from memory), and no efficiency was set against a measured one."}, "notes": ["Strongest means of largest area. Widths aren't calculated, and a narrow line may stand taller.", "Only a few kinds of bond are examined in naming a mode's motion, so it may also stretch others.", "Stability away from Γ wasn't calculated.", "The values leave out spin–orbit coupling.", "The remaining notes are on the crystal's structure and ground state.", "The gap in r²SCAN is typically 20 to 30% too narrow, by our tests.", "With spin–orbit coupling a gap in r²SCAN is usually too narrow, so it needn't be nearer the real one than the gap without."], "caution": "Some of these results are doubtful; see the notes after them.", "structure": {"cell": {"a": 10.455, "c": 5.931}, "sites": [["La", "6c", 0.1245, 0.358, 0], ["Au", "2a", 0, 0, 0.4753], ["Ge", "2b", "1/3", "2/3", 0.5855], ["S", "2b", "1/3", "2/3", 0.2163], ["S", "6c", 0.0913, 0.2642, 0.486], ["S", "6c", 0.1104, 0.5874, 0.7353]], "relaxed_in": "r²SCAN", "starting_structure": "a guess, made by putting other elements into another crystal's structure, and relaxing or resizing it with learned potentials"}, "values": {"lines_allowed_by_symmetry": 34, "strongest_line_cm-1": 359, "strongest_line_percent_of_area": 36, "strongest_line_efficiency_1e-9_per_cm_per_sr": 1300, "total_efficiency_1e-9_per_cm_per_sr": 3600, "lines": [{"frequency_cm-1": 47, "symmetry": "A", "area_percent_of_strongest": null, "kinetic_energy_and_motion": "Au 53%, La 35%"}, {"frequency_cm-1": 55, "symmetry": "A", "area_percent_of_strongest": "<1", "kinetic_energy_and_motion": "La 66%, Au 22%"}, {"frequency_cm-1": 62, "symmetry": "E2", "area_percent_of_strongest": "<1", "kinetic_energy_and_motion": "Au 86%"}, {"frequency_cm-1": 66, "symmetry": "E1", "area_percent_of_strongest": 1, "kinetic_energy_and_motion": "Au 63%, La 21%"}, {"frequency_cm-1": 76, "symmetry": "E1", "area_percent_of_strongest": "<1", "kinetic_energy_and_motion": "La 87%"}, {"frequency_cm-1": 83, "symmetry": "E2", "area_percent_of_strongest": 3, "kinetic_energy_and_motion": "La 66%, S 19%"}, {"frequency_cm-1": 88, "symmetry": "E2", "area_percent_of_strongest": "<1", "kinetic_energy_and_motion": "La 84%"}, {"frequency_cm-1": 103, "symmetry": "E2", "area_percent_of_strongest": "<1", "kinetic_energy_and_motion": "La 74%, Ge 18%"}, {"frequency_cm-1": 105, "symmetry": "E1", "area_percent_of_strongest": 3, "kinetic_energy_and_motion": "La 51%, Ge 24%, S 23%"}, {"frequency_cm-1": 119, "symmetry": "A", "area_percent_of_strongest": 9, "kinetic_energy_and_motion": "S 44%, Ge 30%, La 26%"}, {"frequency_cm-1": 121, "symmetry": "E1", "area_percent_of_strongest": 5, "kinetic_energy_and_motion": "La 62%, S 18%, Ge 16%"}, {"frequency_cm-1": 122, "symmetry": "E2", "area_percent_of_strongest": 4, "kinetic_energy_and_motion": "La 52%, Ge 24%, S 23%"}, {"frequency_cm-1": 154, "symmetry": "A", "area_percent_of_strongest": 13, "kinetic_energy_and_motion": "La 89%"}, {"frequency_cm-1": 162, "symmetry": "E2", "area_percent_of_strongest": 4, "kinetic_energy_and_motion": "S 95%"}, {"frequency_cm-1": 163, "symmetry": "E1", "area_percent_of_strongest": 21, "kinetic_energy_and_motion": "S 92%"}, {"frequency_cm-1": 173, "symmetry": "A", "area_percent_of_strongest": 3, "kinetic_energy_and_motion": "S 79%, La 17%"}, {"frequency_cm-1": 178, "symmetry": "E1", "area_percent_of_strongest": 16, "kinetic_energy_and_motion": "S 88%"}, {"frequency_cm-1": 191, "symmetry": "A", "area_percent_of_strongest": 3, "kinetic_energy_and_motion": "S 79%, La 16%"}, {"frequency_cm-1": 194, "symmetry": "E2", "area_percent_of_strongest": 2, "kinetic_energy_and_motion": "S 96%"}, {"frequency_cm-1": 196, "symmetry": "E1", "area_percent_of_strongest": 23, "kinetic_energy_and_motion": "S 91%"}, {"frequency_cm-1": 202, "symmetry": "E2", "area_percent_of_strongest": 4, "kinetic_energy_and_motion": "S 93%"}, {"frequency_cm-1": 205, "symmetry": "A", "area_percent_of_strongest": 1, "kinetic_energy_and_motion": "S 89%"}, {"frequency_cm-1": 208, "symmetry": "E1", "area_percent_of_strongest": 3, "kinetic_energy_and_motion": "S 85%"}, {"frequency_cm-1": 215, "symmetry": "E2", "area_percent_of_strongest": "<1", "kinetic_energy_and_motion": "S 98%"}, {"frequency_cm-1": 246, "symmetry": "A", "area_percent_of_strongest": 4, "kinetic_energy_and_motion": "S 85%"}, {"frequency_cm-1": 252, "symmetry": "E2", "area_percent_of_strongest": 2, "kinetic_energy_and_motion": "S 91%"}, {"frequency_cm-1": 270, "symmetry": "E1", "area_percent_of_strongest": 3, "kinetic_energy_and_motion": "S 95%"}, {"frequency_cm-1": 292, "symmetry": "E1", "area_percent_of_strongest": 6, "kinetic_energy_and_motion": "S 93%"}, {"frequency_cm-1": 292, "symmetry": "A", "area_percent_of_strongest": 12, "kinetic_energy_and_motion": "S 99%"}, {"frequency_cm-1": 293, "symmetry": "E2", "area_percent_of_strongest": 17, "kinetic_energy_and_motion": "S 94%"}, {"frequency_cm-1": 359, "symmetry": "A", "area_percent_of_strongest": 100, "kinetic_energy_and_motion": "S 99%; stretches Ge–S"}, {"frequency_cm-1": 367, "symmetry": "E1", "area_percent_of_strongest": 2, "kinetic_energy_and_motion": "S 69%, Ge 30%; stretches Ge–S"}, {"frequency_cm-1": 380, "symmetry": "E2", "area_percent_of_strongest": 5, "kinetic_energy_and_motion": "S 68%, Ge 31%; stretches Ge–S"}, {"frequency_cm-1": 412, "symmetry": "A", "area_percent_of_strongest": 6, "kinetic_energy_and_motion": "S 71%, Ge 29%; stretches Ge–S"}], "optical_modes_by_where_symmetry_allows_them": {"Raman": "12E2", "Raman and infrared": "11A + 11E1", "neither Raman nor infrared": "12B"}, "mean_electronic_permittivity": 6.98}, "ground_state": {"method": "r²SCAN", "program": "dft", "energy_above_hull_meV_per_atom": 0, "magnetic_order": "none"}, "notes_on_the_results": {"notes": ["Its lines under 50 cm⁻¹ aren't counted among the strongest, in the shares or in the efficiencies. They lie close to the laser's own line, and their areas go nearly as the inverse square of an unsure frequency. As calculated, and in percent of the strongest line above 50 cm⁻¹, the area is 1 at 47 cm⁻¹.", "In the vibration at 359 cm⁻¹, with the largest move of an atom taken as 0.1 Å, the first-order changes of length include +0.07 to +0.10 Å for Ge–S (2.19 to 2.23 Å long, and changing most at 2.23) and −0.06 to 0.00 Å for La–S (2.93 to 3.17 Å long, and changing most at 3.12).", "For the three strongest lines above 50 cm⁻¹, the sites with at least 15% of the kinetic energy are: S3 (82%) and S1 (16%) in the A line at 359 cm⁻¹; S3 (46%), S2 (23%) and S1 (21%) in the E1 line at 196 cm⁻¹; S1 (37%), S2 (31%) and S3 (24%) in the E1 line at 163 cm⁻¹. An element's sites are numbered in the structure's order.", "With a least direct gap of only 2.14 eV in r²SCAN, the Raman strengths are rough, and in our test a gap of 1.2 eV gave ZnO the wrong strongest line. They grow fast as a gap narrows, so any error in the gap shows in them, and a laser of 2.33 eV that is near the real gap, or above it, gives other strengths, by resonance.", "Polar modes are given at their transverse frequencies, with only the Raman area that is scattered within about 15 cm⁻¹ of those. Their longitudinal and oblique waves scatter at other frequencies, up to 424 cm⁻¹, and are left out of the lines, the total and the shares."]}, "run_times": {"this_property": ["r²SCAN DFPT Γ-point phonons, permittivity and Born charges with their ground state (24 atoms, 45 k-points, further k-points of its own for the field's response): 2.3 min on 16 vCPUs (AMD EPYC).", "r²SCAN DFPT Raman tensors and χ⁽²⁾ with their ground state (24 atoms, 36 k-points, further k-points of its own for the field's response): 5.9 min on 16 vCPUs (Intel Xeon).", "Together these used 2.2 vCPU-hours."]}}